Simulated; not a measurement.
{"material": "F-43m LiZnP(110) on F-43m InSb(110)", "family": "junctions of semiconductors and insulators", "design": {"substrate": "InSb", "film": "LiZnP", "fit": 1}, "method": "One abrupt interface between two stoichiometric slabs in vacuum, at 0 K, with the film strained to the substrate. Indices are on the axes of each space group's standard setting. Each crystal was relaxed beforehand in r²SCAN+rVV10 in VASP. The learned potential PET-MAD ranked its faces and endings, and with D3 chose the arrangement, and but for magnetic metals and some other magnets set the film's thinning and inner displacements and each slab's far face, which DFT holds as they are. r²SCAN+rVV10 in our DFT code (PAW, 480 eV, dipole correction) relaxed up to 6 Å on each side of the interface, and the same atoms of each slab alone, for up to three pairs of endings. The values are those of the pair with the highest work of separation less the cost of its two cuts, which is the potential's less what the bare slabs gain in DFT. Band edges are those of the unstrained bulk crystals in HSE06, plus any spin–orbit shift from r²SCAN in VASP, lined up by the atoms' potentials in each slab's middle, and followed to the interface along any field there.", "check_against_measurements": {"summary": "The valence offsets were compared with published measurements on 103 pairs, whatever face was measured, and the conduction offsets on 40, many of them derived from measured gaps. They were 0.91 and 0.93 eV off (root mean square). Half of the valence offsets were within 0.38 eV, but 19 missed by over 1 eV, and the worst by 3.9 eV. Sorted afterwards, those with a face that is said to be made neutral by a partly filled plane, or with a warning of a field, did no better than predicting no change, and those with a gap of over 6 eV were about 1.2 eV off. The work and the dipole are unchecked. About a fifth of the library was added after this comparison: most of its magnets, ordered alloys and semimetals, every crystal of over 24 atoms, and those with Pr, Nd or a noble gas.", "properties": {"valence offset": {"bar": "missed, with a mean error in a change of 0.92 eV, against a bar of 0.35 and 1.76 for predicting no change", "least_change_taken_as_resolved": "0.95 eV"}, "conduction offset": {"bar": "missed, with a mean error in a change of 0.70 eV, against a bar of 0.35 and 1.42 for predicting no change", "least_change_taken_as_resolved": "0.95 eV"}}}, "known_limit": "Our DFT code often warns that a k-mesh, which is shifted off Γ, lacks the crystal's symmetry. For 107 bulk crystals with that warning, the HSE06 gaps were within 0.1 eV of VASP's. Its effect on the slabs is untested.", "warnings": ["Nothing tests how far the two crystals would react in time, or whether this interface could be grown. Other faces, endings or oxygen contents can give very different values."], "caution": "Some of these results are doubtful; see the notes after them.", "substrate": {"formula": "InSb", "space_group": "F-43m", "lattice_lengths_A": [6.528, 6.528, 6.528], "face": "(110)", "cells_in_the_ending": 1, "outer_planes_before_relaxing": "InSb, InSb at 2.3 Å", "on_the_relaxed_bare_face": "each element's outermost atom lies at a depth of 0.0 Å for Sb and 0.8 Å for In", "hse06_gap_eV": 0.09, "r2scan_rvv10_gap_without_spin_orbit_coupling_eV": 0.09, "spin_orbit_coupling_included": true, "bare_ionisation_energy_eV": 4.59, "bare_electron_affinity_eV": 4.5}, "film": {"formula": "LiZnP", "space_group": "F-43m", "lattice_lengths_A": [5.689, 5.689, 5.689], "face": "(110)", "cells_in_the_ending": 1, "outer_planes_before_relaxing": "LiZnP, LiZnP at 2.0 Å", "on_the_relaxed_bare_face": "each element's outermost atom lies at a depth of 0.0 Å for Li, 0.2 Å for P and 0.7 Å for Zn", "note": "The lattice lengths are the unstrained crystal's, and the bare levels the strained film's.", "hse06_gap_eV": 1.85, "r2scan_rvv10_gap_without_spin_orbit_coupling_eV": 1.52, "spin_orbit_coupling_included": true, "bare_ionisation_energy_eV": 4.46, "bare_electron_affinity_eV": 2.61}, "fit": "4 cells of LiZnP(110) on 3 of InSb(110), with [1-10] along [1-1-2], in 90.4 Å² and 192 atoms; the film is strained by −0.6% and −0.6% in the plane and +0.4% along its normal", "values": {"valence_offset_eV": -0.48, "conduction_offset_eV": 1.29, "work_of_separation_J_per_m2": 0.5, "shortest_distance_across_A": 2.6, "interface_dipole_eV": -0.61, "alignment": "straddling (type I), with the lower conduction edge in InSb and the higher valence edge in InSb"}, "standard_errors": {}, "definitions": {"valence_offset_eV": "The film's valence edge less the substrate's.", "conduction_offset_eV": "The film's conduction edge less the substrate's.", "work_of_separation_J_per_m2": "The energy to part the interface into two relaxed slabs, with the film still strained.", "shortest_distance_across_A": "The shortest distance between an atom of the substrate and one of the film.", "interface_dipole_eV": "How far joining raises the film's levels against the substrate's, from where a common vacuum level puts them."}, "search": ["the learned potential PET-MAD, with D3's dispersion, relaxed 32 placings, and has a work of separation of 0.57 J/m² for this one", "InSb ends, before relaxing and in one cell of its face, in InSb, InSb at 2.3 Å", "LiZnP ends, before relaxing and in one cell of its face, in LiZnP, LiZnP at 2.0 Å"], "other_endings": [], "bonding": "shortest distance across 2.60 Å (P–Sb, the film's atom first); contacts within 1.17 times their covalent radii and 0.7 Å of both atoms' shortest: P–Sb 1.1 per nm² at 2.60 Å, P–In 2.2 per nm² at 2.65–2.88 Å, Li–Sb 2.2 per nm² at 2.68–3.03 Å, Zn–In 2.2 per nm² at 2.70–2.96 Å, Zn–Sb 2.2 per nm² at 2.73–2.78 Å, Li–In 3.3 per nm² at 2.80–2.94 Å", "structure": {"cell_A": [[4.616, 6.528, 0.0], [-9.231, 6.528, 0.0], [0.0, 0.0, 57.6]], "symbols": "In Sb In Sb In Sb In Sb In Sb In Sb In Sb In Sb In Sb In Sb In Sb In Sb In Sb In Sb In Sb In Sb In Sb In Sb In Sb In Sb In Sb In Sb In Sb In Sb In Sb In Sb In Sb In Sb In Sb In Sb Li Zn P Li Zn P Li Zn P Li Zn P Li Zn P Li Zn P Li Zn P Li Zn P Li Zn P Li Zn P Li Zn P Li Zn P Li Zn P Li Zn P Li Zn P Li Zn P Li Zn P Li Zn P Li Zn P Li Zn P Li Zn P Li Zn P Li Zn P Li Zn P Li Zn P Li Zn P Li Zn P Li Zn P Li Zn P Li Zn P Li Zn P Li Zn P Li Zn P Li Zn P Li Zn P Li Zn P Li Zn P Li Zn P Li Zn P Li Zn P Li Zn P Li Zn P Li Zn P Li Zn P", "substrate_atoms": 60, "positions_from_the_learned_potential_A": [[-2.31, 10.26, 7.77], [-4.62, 11.63, 6.95], [-4.61, 6.47, 9.45], [-2.3, 8.11, 9.55], [-2.31, 9.79, 11.82], [-4.62, 11.42, 11.82], [-4.62, 6.53, 14.13], [-2.31, 8.16, 14.13], [-2.31, 9.79, 16.44], [-4.62, 11.42, 16.44], [-4.62, 6.53, 18.75], [-2.31, 8.16, 18.75], [-2.31, 9.79, 21.05], [-4.62, 11.42, 21.05], [-4.62, 6.53, 23.36], [-2.31, 8.16, 23.36], [-2.36, 10.0, 25.56], [-4.74, 11.47, 25.72], [-4.41, 6.43, 27.84], [-2.18, 8.23, 27.75], [2.3, 3.73, 7.77], [0.0, 5.1, 6.95], [-4.61, 13.0, 9.45], [-6.92, 8.11, 9.55], [2.31, 3.26, 11.82], [-0.0, 4.9, 11.82], [0.0, 0.0, 14.13], [-6.92, 8.16, 14.13], [-6.92, 9.79, 16.44], [-0.0, 4.9, 16.44], [0.0, 0.0, 18.75], [-6.92, 8.16, 18.75], [2.31, 3.26, 21.05], [-0.0, 4.9, 21.05], [0.0, 0.0, 23.36], [-6.92, 8.16, 23.36], [-6.88, 9.62, 25.77], [0.09, 4.81, 25.63], [4.27, 6.74, 27.93], [-6.77, 7.94, 28.1], [-2.31, 3.73, 7.77], [-4.62, 5.1, 6.95], [0.01, 6.47, 9.45], [2.31, 8.11, 9.55], [-2.31, 3.26, 11.82], [-4.62, 4.9, 11.82], [0.0, 6.53, 14.13], [-2.31, 1.63, 14.13], [-2.31, 3.26, 16.44], [-4.62, 4.9, 16.44], [0.0, 6.53, 18.75], [2.31, 8.16, 18.75], [-2.31, 3.26, 21.05], [-4.62, 4.9, 21.05], [0.0, 6.53, 23.36], [-2.31, 1.63, 23.36], [-2.23, 3.28, 25.61], [-4.54, 4.86, 25.58], [-0.07, 6.27, 28.0], [1.9, 8.34, 27.92], [0.73, 4.7, 50.65], [-6.41, 9.74, 50.01], [3.08, 5.48, 50.46], [-4.95, 11.16, 48.35], [1.98, 6.25, 48.45], [-4.95, 8.71, 48.45], [0.78, 4.66, 46.4], [-6.14, 9.55, 46.39], [3.09, 5.47, 46.39], [-4.98, 11.18, 44.39], [1.95, 6.28, 44.39], [-4.98, 8.73, 44.4], [0.79, 4.65, 42.37], [-6.13, 9.54, 42.37], [3.1, 5.46, 42.38], [-4.98, 11.18, 40.36], [1.95, 6.28, 40.35], [-4.98, 8.73, 40.36], [0.79, 4.65, 38.34], [-6.13, 9.54, 38.34], [3.1, 5.46, 38.34], [-4.98, 11.18, 36.32], [1.95, 6.28, 36.32], [-4.98, 8.73, 36.32], [0.82, 4.66, 34.33], [-6.13, 9.54, 34.31], [3.12, 5.46, 34.28], [-4.97, 11.11, 32.28], [1.98, 6.27, 32.24], [-4.97, 8.69, 32.25], [0.75, 4.67, 30.16], [-6.32, 9.51, 30.31], [3.21, 5.39, 30.19], [-3.89, 7.97, 50.65], [-1.79, 6.48, 50.01], [-1.53, 8.74, 50.46], [-0.33, 7.89, 48.35], [-2.63, 9.52, 48.45], [-0.33, 5.45, 48.45], [-3.83, 7.92, 46.4], [-1.52, 6.29, 46.39], [-1.52, 8.73, 46.39], [-0.37, 7.91, 44.39], [-2.67, 9.54, 44.39], [-0.36, 5.46, 44.4], [-3.83, 7.91, 42.37], [-1.51, 6.28, 42.37], [-1.52, 8.73, 42.38], [-0.37, 7.91, 40.36], [-2.67, 9.54, 40.35], [-0.36, 5.46, 40.36], [-3.83, 7.91, 38.34], [-1.51, 6.28, 38.34], [-1.52, 8.73, 38.34], [-0.37, 7.91, 36.32], [-2.67, 9.54, 36.32], [-0.36, 5.46, 36.32], [-3.84, 7.9, 34.29], [-1.5, 6.29, 34.31], [-1.54, 8.73, 34.28], [-0.37, 7.88, 32.3], [-2.7, 9.54, 32.25], [-0.33, 5.47, 32.33], [-3.89, 8.0, 30.18], [-1.45, 6.22, 30.31], [-1.49, 8.73, 30.22], [-1.58, 1.44, 50.65], [-8.72, 6.48, 50.01], [0.78, 2.22, 50.46], [-7.26, 7.89, 48.35], [-0.32, 2.99, 48.45], [-7.26, 5.45, 48.45], [-1.52, 1.39, 46.4], [-8.45, 6.29, 46.39], [0.79, 2.2, 46.39], [-7.29, 7.91, 44.39], [-0.36, 3.02, 44.39], [-7.29, 5.46, 44.4], [-1.52, 1.39, 42.37], [-8.44, 6.28, 42.37], [0.79, 2.2, 42.38], [-7.29, 7.91, 40.36], [-0.36, 3.02, 40.35], [-7.29, 5.46, 40.36], [-1.52, 1.39, 38.34], [-8.44, 6.28, 38.34], [0.79, 2.2, 38.34], [-7.29, 7.91, 36.32], [-0.36, 3.02, 36.32], [-7.29, 5.46, 36.32], [-1.54, 1.37, 34.31], [-8.43, 6.28, 34.32], [0.78, 2.2, 34.38], [-7.26, 7.97, 32.42], [-0.44, 3.06, 32.46], [-7.22, 5.44, 32.3], [-1.57, 1.48, 30.31], [-8.63, 6.49, 30.76], [0.65, 2.29, 30.59], [-6.2, 4.7, 50.65], [-4.1, 3.22, 50.01], [-3.84, 5.48, 50.46], [-2.64, 4.63, 48.35], [-4.94, 6.25, 48.45], [-2.64, 2.18, 48.45], [-6.14, 4.66, 46.4], [-3.83, 3.02, 46.39], [-3.83, 5.47, 46.39], [-2.67, 4.65, 44.39], [-4.98, 6.28, 44.39], [-2.67, 2.2, 44.4], [-6.13, 4.65, 42.37], [-3.82, 3.02, 42.37], [-3.82, 5.46, 42.38], [-2.67, 4.65, 40.36], [-4.98, 6.28, 40.35], [-2.67, 2.2, 40.36], [-6.13, 4.65, 38.34], [-3.82, 3.02, 38.34], [-3.82, 5.46, 38.34], [-2.67, 4.65, 36.32], [-4.98, 6.28, 36.32], [-2.67, 2.2, 36.32], [-6.11, 4.65, 34.33], [-3.84, 3.01, 34.31], [-3.81, 5.46, 34.29], [-2.65, 4.65, 32.28], [-4.93, 6.26, 32.23], [-2.73, 2.2, 32.3], [-6.14, 4.7, 30.13], [-3.78, 3.02, 30.16], [-3.75, 5.44, 30.21]], "relaxed_positions_A": [[-2.31, 10.26, 7.77], [-4.62, 11.63, 6.95], [-4.61, 6.47, 9.45], [-2.3, 8.11, 9.55], [-2.31, 9.79, 11.82], [-4.62, 11.42, 11.82], [-4.62, 6.53, 14.13], [-2.31, 8.16, 14.13], [-2.31, 9.79, 16.44], [-4.62, 11.42, 16.44], [-4.62, 6.53, 18.75], [-2.31, 8.16, 18.75], [-2.31, 9.79, 21.05], [-4.62, 11.42, 21.05], [-4.62, 6.53, 23.36], [-2.31, 8.16, 23.36], [-2.35, 10.01, 25.56], [-4.69, 11.55, 25.76], [-4.39, 6.41, 27.83], [-2.15, 8.2, 27.74], [2.3, 3.73, 7.77], [0.0, 5.1, 6.95], [-4.61, 13.0, 9.45], [-6.92, 8.11, 9.55], [2.31, 3.26, 11.82], [0.0, 4.9, 11.82], [0.0, 0.0, 14.13], [-6.92, 8.16, 14.13], [-6.92, 9.79, 16.44], [0.0, 4.9, 16.44], [0.0, 0.0, 18.75], [-6.92, 8.16, 18.75], [2.31, 3.26, 21.05], [0.0, 4.9, 21.05], [0.0, 0.0, 23.36], [-6.92, 8.16, 23.36], [-6.81, 9.66, 25.73], [0.12, 4.81, 25.61], [4.36, 6.83, 28.02], [-6.69, 8.02, 28.06], [-2.31, 3.73, 7.77], [-4.62, 5.1, 6.95], [0.01, 6.47, 9.45], [2.31, 8.11, 9.55], [-2.31, 3.26, 11.82], [-4.62, 4.9, 11.82], [0.0, 6.53, 14.13], [-2.31, 1.63, 14.13], [-2.31, 3.26, 16.44], [-4.62, 4.9, 16.44], [0.0, 6.53, 18.75], [2.31, 8.16, 18.75], [-2.31, 3.26, 21.05], [-4.62, 4.9, 21.05], [0.0, 6.53, 23.36], [-2.31, 1.63, 23.36], [-2.2, 3.25, 25.62], [-4.5, 4.83, 25.55], [-0.06, 6.23, 28.03], [1.92, 8.32, 27.94], [0.71, 4.69, 50.7], [-6.43, 9.73, 50.06], [3.07, 5.47, 50.51], [-4.97, 11.14, 48.4], [1.97, 6.24, 48.5], [-4.97, 8.7, 48.5], [0.76, 4.64, 46.45], [-6.16, 9.54, 46.44], [3.08, 5.45, 46.44], [-5.0, 11.16, 44.44], [1.93, 6.27, 44.44], [-5.0, 8.71, 44.44], [0.77, 4.64, 42.42], [-6.15, 9.53, 42.42], [3.08, 5.45, 42.42], [-5.0, 11.16, 40.4], [1.93, 6.27, 40.4], [-5.0, 8.71, 40.4], [0.77, 4.64, 38.38], [-6.15, 9.53, 38.38], [3.08, 5.45, 38.39], [-5.0, 11.16, 36.37], [1.93, 6.27, 36.36], [-5.0, 8.71, 36.37], [0.79, 4.65, 34.36], [-6.15, 9.53, 34.35], [3.1, 5.44, 34.32], [-5.01, 11.08, 32.3], [1.95, 6.27, 32.27], [-4.99, 8.68, 32.28], [0.72, 4.65, 30.2], [-6.35, 9.49, 30.33], [3.18, 5.38, 30.21], [-3.91, 7.95, 50.7], [-1.81, 6.47, 50.06], [-1.55, 8.73, 50.51], [-0.35, 7.88, 48.4], [-2.65, 9.5, 48.5], [-0.35, 5.43, 48.5], [-3.85, 7.91, 46.45], [-1.54, 6.27, 46.44], [-1.54, 8.72, 46.44], [-0.38, 7.9, 44.44], [-2.69, 9.53, 44.44], [-0.38, 5.45, 44.44], [-3.85, 7.9, 42.42], [-1.53, 6.27, 42.42], [-1.54, 8.71, 42.42], [-0.38, 7.9, 40.4], [-2.69, 9.53, 40.4], [-0.38, 5.45, 40.4], [-3.85, 7.9, 38.38], [-1.53, 6.27, 38.38], [-1.54, 8.71, 38.39], [-0.38, 7.9, 36.37], [-2.69, 9.53, 36.36], [-0.38, 5.45, 36.37], [-3.87, 7.9, 34.33], [-1.53, 6.28, 34.35], [-1.56, 8.72, 34.32], [-0.41, 7.88, 32.31], [-2.73, 9.53, 32.28], [-0.36, 5.45, 32.36], [-3.92, 8.0, 30.19], [-1.45, 6.21, 30.33], [-1.5, 8.72, 30.21], [-1.6, 1.42, 50.7], [-8.74, 6.47, 50.06], [0.76, 2.2, 50.51], [-7.28, 7.88, 48.4], [-0.34, 2.98, 48.5], [-7.28, 5.43, 48.5], [-1.54, 1.38, 46.45], [-8.47, 6.27, 46.44], [0.77, 2.19, 46.44], [-7.31, 7.9, 44.44], [-0.38, 3.0, 44.44], [-7.31, 5.45, 44.44], [-1.54, 1.37, 42.42], [-8.46, 6.27, 42.42], [0.77, 2.19, 42.42], [-7.31, 7.9, 40.4], [-0.38, 3.0, 40.4], [-7.31, 5.45, 40.4], [-1.54, 1.37, 38.38], [-8.46, 6.27, 38.38], [0.77, 2.19, 38.39], [-7.31, 7.9, 36.37], [-0.38, 3.0, 36.36], [-7.31, 5.45, 36.37], [-1.57, 1.37, 34.34], [-8.46, 6.27, 34.37], [0.77, 2.19, 34.42], [-7.29, 7.96, 32.44], [-0.45, 3.02, 32.46], [-7.24, 5.43, 32.33], [-1.6, 1.46, 30.37], [-8.69, 6.48, 30.85], [0.63, 2.25, 30.58], [-6.21, 4.69, 50.7], [-4.12, 3.2, 50.06], [-3.86, 5.47, 50.51], [-2.66, 4.62, 48.4], [-4.96, 6.24, 48.5], [-2.66, 2.17, 48.5], [-6.16, 4.64, 46.45], [-3.85, 3.01, 46.44], [-3.85, 5.45, 46.44], [-2.69, 4.64, 44.44], [-5.0, 6.27, 44.44], [-2.69, 2.19, 44.44], [-6.15, 4.64, 42.42], [-3.84, 3.0, 42.42], [-3.84, 5.45, 42.42], [-2.69, 4.64, 40.4], [-5.0, 6.27, 40.4], [-2.69, 2.19, 40.4], [-6.15, 4.64, 38.38], [-3.84, 3.0, 38.38], [-3.84, 5.45, 38.39], [-2.69, 4.64, 36.37], [-5.0, 6.27, 36.36], [-2.69, 2.19, 36.37], [-6.14, 4.65, 34.36], [-3.87, 3.0, 34.34], [-3.83, 5.45, 34.32], [-2.68, 4.64, 32.3], [-4.94, 6.25, 32.25], [-2.76, 2.2, 32.34], [-6.19, 4.72, 30.14], [-3.79, 3.02, 30.19], [-3.77, 5.43, 30.21]], "largest_force_eV_per_A": 0.019}, "notes_on_the_results": {"warnings": ["r²SCAN inverts InSb's bands, at least with spin–orbit coupling, so its shifts are those of its p and s levels at Γ, which were told apart once beforehand. Its edges are less sure for that."]}, "run_times": ["structure search with the learned potential PET-MAD and D3 (192 atoms): 279 s on 16 vCPUs (Intel Xeon).", "r²SCAN+rVV10 potentials and edges of a bulk crystal in our DFT code, 2 runs (2 to 3 atoms): 5 s each on 16 vCPUs (AMD EPYC).", "HSE06 band edges of a bulk crystal in our DFT code, 2 runs (2 to 3 atoms): 6 s each on 16 vCPUs (AMD EPYC).", "r²SCAN+rVV10 relaxation of a slab in our DFT code, 3 runs (60 to 192 atoms): 36 to 271 s each on 16 vCPUs (AMD EPYC).", "r²SCAN+rVV10 single point of a slab in our DFT code, 3 runs (60 to 192 atoms): 34 to 222 s each on 16 vCPUs (AMD EPYC)."]}